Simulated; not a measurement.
{"property": "local vibrational modes of a defect", "host": "crystalline InGaZnO₄, with Ga and Zn ordered in rows", "formula": "InGaZnO4", "defect": "an interstitial F", "symbol": "F_i", "charge": "-1", "space_group_of_the_host": "P2/m", "series": ["Local modes of an interstitial atom in crystalline InGaZnO₄, with Ga and Zn ordered in rows", "Local modes of F_i in crystalline InGaZnO₄, with Ga and Zn ordered in rows, by charge", "Local modes of F_i(-1) across hosts"], "method": "Every value is calculated by DFT, and not measured, in the plane-wave PAW program VASP 6.6.1, and is in the meta-GGA r²SCAN unless it's under another method's name. The cell has 84 sites, on the lattice of r²SCAN in our DFT code, with one mean-value k-point, a cutoff of 500 eV and the PAW files F_GW_new, Ga_d_GW, In_d, O_GW_new and Zn_GW. Its charge has a uniform background, and its forces no correction for that. Each run began with a rough one in PBEsol, from neutral atoms, whose mismatch in charge can set off a BRMIX warning there. The form and spin that it starts from were the lowest at this charge in HSE06, in a search of many sites, shapes and spins in our DFT code, on an earlier build, in which this charge is stable for some Fermi levels. That leaves out states whose carrier spreads into the host's bands. Such a search misses a lower form in about 4% of cases. r²SCAN relaxed that start, and moved the light atom (F#1) by ±0.02 Å along three axes. The other force constants began as the perfect supercell's in r²SCAN, with guessed springs for new bonds. Those that a local mode needs were then calculated, by further moves along it, until at least 95% of it lay along calculated moves. That analysis is by our own code. To compare methods, the screened hybrid HSE06 and the GGAs PBEsol and RPBE were each set to relax the defect in that cell, and to move it there along the highest of those modes, up to three (only the highest of a degenerate set), allowing for a small change in their shape. All keep that one lattice. Each method's own would change its values. There is no dispersion term, spin–orbit coupling, temperature or zero-point expansion of the lattice.", "lab_check": "For modes of heavier atoms, r²SCAN passed a check against 45 measured lines in semiconductors, with none in an oxide. It found no mode for one. Its harmonic values of the rest were 2.0% off on average and 9% at worst, and its changes between defects in one host were 8% off, with the right sign in 269 of the 270 that were over 3%. HSE06 was about 2% off, and PBEsol and RPBE 3 to 4% too low. Over both H and heavier atoms, 45 isotope shifts were 4.6% off. Most of the measured lines were read in abstracts, reviews and tables, and no mode in a gap of the host's bands was among them.", "known_error": "In 95 defects in oxides, nitrides and other crystals with wide gaps, a cell of about twice this size changed local modes by 0.5% on average and 2.6% at most, but for one that relaxed otherwise. A 2×2×2 k-mesh changed those of about 120 defects by 0.2% on average and 3% at most. Harder PAW files at 950 eV changed 115 defects' modes by 0.5% on average and 7% at most. Moving every atom changed three defects' by at most 0.2%. A mode near a band's edge can count as local in one cell and not in another, and one can be missed if it's weakly localised, above all in a gap, or if it lies mostly on a displaced neighbour. Under 1,000 cm⁻¹ HSE06's values, which come from its forces, are now and then rough. ", "definitions": "A local mode here lies outside the perfect crystal's phonon bands (over 1% above their top, or in a gap and 2.5% clear of them), and has at least 30% of its kinetic energy on the light atoms and their neighbours. The defect's other atoms may have modes of their own, which are given apart, and only where they were calculated and lie over 2% above the bands. The point group is that of the atoms within about 3 Å of the defect, to 0.05 Å. Modes that it makes degenerate are given as one, at their mean, since the cell's shape and its k-points can split them, and can lower the point group too. Wavenumbers are harmonic unless they're called anharmonic, and are for each element's commonest isotope. Whether a mode shows in infrared absorption or Raman scattering isn't calculated. A light atom's force constants and own wavenumbers are with every other atom held, along its three principal axes, and aren't lines of a spectrum. Its quartiles are those of the wavenumbers among which its kinetic energy along that axis is shared once all atoms move. Inside the host's bands these are rough, since they rest mostly on the perfect crystal's force constants, and are no sharp lines. A small v is a vacancy.", "structure_in_r²SCAN": {"shape": "One F lies between the sites, with 1 Ga at 1.96 Å, 2 Zn at 2.01 to 2.02 Å and 6 O at 2.35 to 2.44 Å.", "point_group": "Cs", "atoms_Å": {"F#1": "0.000 0.000 0.000", "Ga#2": "-1.582 -0.920 0.714", "Zn#3": "0.008 1.899 0.666", "Zn#4": "1.645 -0.948 0.680", "O#5": "-1.860 1.000 1.034", "O#6": "-0.061 -2.120 1.034", "O#7": "-1.774 -1.026 -1.237", "O#8": "1.851 1.066 1.119", "O#9": "1.727 -1.034 -1.346", "O#10": "-0.020 2.017 -1.365", "Ga#11": "3.398 1.964 0.747"}, "largest_force_left_eV/Å": 0.007}, "electrons_in_r²SCAN": {"net_spin_μB": 0, "least_gap_within_one_spin_at_the_k_point_eV": 2.82, "energies_of_other_net_spins_above_it_unrelaxed_eV": {"2 μB": 2.88}}, "top_of_the_host's_phonon_bands_in_r²SCAN": "697 cm⁻¹, from the force constants of a perfect cell of 168 sites. Those lack the long-range field of the longest longitudinal optical waves, which may lie higher, or in a gap. Without that field a gap among the optical bands can also close, and a mode in it then isn't listed.", "local_modes": [{"r²SCAN_wavenumber_cm⁻¹": 752, "degeneracy": 1, "lies": "8% above the host's phonon bands", "motion": "It's mostly a motion of other atoms, with under a tenth of its kinetic energy on F#1.", "shares_of_its_kinetic_energy": {"O#5": 0.43, "O#6": 0.35, "F#1": 0.04}, "moves_for_a_longest_of_1": {"F#1": "0.21 0.10 -0.16", "O#5": "-0.80 0.61 0.00", "O#6": "0.12 -0.90 0.00", "O#7": "-0.09 -0.05 -0.18", "O#8": "0.17 0.10 -0.04"}, "changes_of_bonds_with_those_moves": {"F#1–Ga#2": 0.28, "F#1–O#5": 1.08, "F#1–O#6": 0.97, "F#1–O#7": 0.3, "F#1–O#9": -0.17, "F#1–O#10": -0.14}, "by_method_cm⁻¹": {"r²SCAN": 752, "HSE06": 755, "PBEsol": 720, "RPBE": 723}, "methods'_range_as_%_of_their_mean": 4.7}, {"r²SCAN_wavenumber_cm⁻¹": 740, "degeneracy": 1, "lies": "6% above the host's phonon bands", "motion": "It's mostly a motion of other atoms, with under a tenth of its kinetic energy on F#1.", "shares_of_its_kinetic_energy": {"O#6": 0.42, "O#5": 0.36, "F#1": 0.07}, "moves_for_a_longest_of_1": {"F#1": "-0.19 0.32 0.00", "Ga#2": "-0.03 0.05 0.00", "O#5": "0.75 -0.53 -0.03", "O#6": "0.09 -1.00 0.02", "O#8": "0.03 0.05 0.00", "O#9": "0.06 -0.04 -0.08", "O#10": "0.00 -0.05 0.06"}, "changes_of_bonds_with_those_moves": {"F#1–Zn#3": -0.32, "F#1–Zn#4": 0.32, "F#1–O#5": -1.11, "F#1–O#6": 1.18, "F#1–O#9": 0.37, "F#1–O#10": -0.34}, "by_method_cm⁻¹": {"r²SCAN": 740, "HSE06": 741, "PBEsol": 709, "RPBE": 710}, "methods'_range_as_%_of_their_mean": 4.4}, {"r²SCAN_wavenumber_cm⁻¹": 727, "degeneracy": 1, "lies": "4% above the host's phonon bands, but so near them that the longest longitudinal optical waves, which the cell lacks, may reach it", "motion": "It's mostly a motion of other atoms, with under a tenth of its kinetic energy on F#1.", "shares_of_its_kinetic_energy": {"O#8": 0.73, "Ga#11": 0.06, "F#1": 0.05}, "moves_for_a_longest_of_1": {"F#1": "-0.21 -0.13 -0.05", "O#5": "0.03 -0.07 -0.02", "O#6": "-0.04 0.12 -0.02", "O#7": "0.04 0.02 0.06", "O#8": "0.87 0.50 -0.03", "O#9": "0.04 -0.02 -0.06", "O#10": "0.00 0.04 -0.06", "Ga#11": "-0.12 -0.07 0.02"}, "changes_of_bonds_with_those_moves": {"F#1–Ga#2": -0.24, "F#1–Zn#3": 0.14, "F#1–Zn#4": 0.13, "F#1–O#5": -0.15, "F#1–O#6": -0.21, "F#1–O#7": -0.3, "F#1–O#8": 1.11, "F#1–O#9": 0.14, "F#1–O#10": 0.15}, "isotopes_in_r²SCAN": [{"change": "¹⁸O in place of ¹⁶O at O#8", "no_value": "It then mixes with other modes, or no longer counts as local."}], "by_method_cm⁻¹": {"r²SCAN": 727, "HSE06": 733, "PBEsol": 699, "RPBE": 702}, "methods'_range_as_%_of_their_mean": 4.7}], "light_atoms_in_r²SCAN": [{"atom": "F#1", "neighbours_Å": {"Ga#2": 1.965, "Zn#3": 2.013, "Zn#4": 2.017, "O#5": 2.351, "O#6": 2.36, "O#7": 2.394, "O#8": 2.411, "O#9": 2.422, "O#10": 2.435}, "principal_axes": [{"axis": "-0.99 0.11 0.04", "force_constant_eV/Å²": 15.3, "own_wavenumber_cm⁻¹": 468, "quartiles_cm⁻¹": [370, 410, 530]}, {"axis": "-0.11 -0.99 0.01", "force_constant_eV/Å²": 15.2, "own_wavenumber_cm⁻¹": 467, "quartiles_cm⁻¹": [370, 430, 530]}, {"axis": "0.05 0.01 1.00", "force_constant_eV/Å²": 5.78, "own_wavenumber_cm⁻¹": 288, "quartiles_cm⁻¹": [160, 210, 320]}]}], "bonds_by_method_Å": {"F#1–Ga#2": {"r²SCAN": 1.965, "HSE06": 1.958, "PBEsol": 1.974, "RPBE": 2.007}}, "host_crystal": {"primitive_cell_Å": ["6.6346 0.0248 0.0275", "-1.6479 2.8543 0.0000", "1.6985 0.9806 8.6074"], "supercell_matrices": {"84 sites": [[1, 2, -1], [0, -2, -1], [-1, 2, 0]]}}, "run_times": ["r²SCAN relaxation, force constants and local modes, in VASP, in the small cell (85 atoms): 8,655 s on 16 vCPUs (AMD EPYC).", "HSE06 relaxation and displacements, in VASP, in the small cell (85 atoms): 6,760 s on 32 vCPUs (AMD EPYC).", "PBEsol relaxation and displacements, in VASP, in the small cell (85 atoms): 1,000 s on 16 vCPUs (AMD EPYC).", "RPBE relaxation and displacements, in VASP, in the small cell (85 atoms): 1,536 s on 16 vCPUs (AMD EPYC).", "r²SCAN single point at another spin, in VASP, in the small cell (85 atoms): 547 s on 16 vCPUs (AMD EPYC)."]}